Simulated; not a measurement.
{"formula": "PbAl2(SeO3)4", "space_group": "P1", "property": "orbital make-up of the electronic states", "method": {"name": "r²SCAN, with Löwdin's projections of the states", "program": "our DFT code", "known_error": "In our tests on 61 crystals, our DFT code and VASP agreed within 0.05 eV on a centre and 1 point on a share nine times in ten, but another choice of orbitals often changes a share by 10 to 60% of itself, and typically moves a centre by 0.1 eV, or by 0.3 for an early metal's d and 0.7 for a metal's p."}, "notes": ["Our DFT code projects the states on free atoms' orbitals, made orthogonal by Löwdin's method, and our own script averages over energy, so counts and shares are approximate.", "A shell's centre is the mean energy of the middle 80% of its filled states, over all its element's atoms, and its marks are the means around their 10% and 90% points. Its count includes its share of the bonds, so a formally empty shell has one too.", "What a shell has below the lowest energy that is counted, as in the 2s bands of N, O and F, is left out, so its count can be short.", "Energies are from the valence-band top, and states are counted down to −12 eV, or −17 for Pb 6s. A shell may have gaps between its marks, so its centre is a mean and needn't be a level. Weight in a distant band can pull a mark far out, and the centre too.", "The shares of the highest filled and the lowest empty state are means over any states that are degenerate with them. Those within 0.3 eV can differ, since a flatter band nearby can outweigh that state.", "The rest of the states lies in shells that aren't named, such as most elements' outer s, or in no orbital, as between the atoms.", "These states are calculated without spin–orbit coupling, which would split Pb 6p and Se 4p.", "The remaining notes are on the crystal's structure and ground state.", "The gap in r²SCAN is typically 20 to 30% too narrow, by our tests.", "With spin–orbit coupling a gap in r²SCAN is usually too narrow, so it needn't be nearer the real one than the gap without."], "structure": {"cell": {"a": 5.118, "b": 6.633, "c": 7.56, "alpha": 93.7, "beta": 91.05, "gamma": 94.69}, "sites": [["Pb", "1a", -0.0053, -0.0006, 0.0008], ["Al", "1a", 0.0765, 0.9873, 0.4883], ["Al", "1a", 0.5768, 0.4879, 0.9863], ["Se", "1a", 0.0647, 0.4347, 0.7331], ["Se", "1a", 0.0938, 0.5408, 0.2418], ["Se", "1a", 0.56, 0.7785, 0.6519], ["Se", "1a", 0.5838, 0.1944, 0.3239], ["O", "1a", 0.0666, 0.7081, 0.4154], ["O", "1a", 0.0871, 0.2677, 0.5576], ["O", "1a", 0.2518, 0.343, 0.8977], ["O", "1a", 0.2877, 0.0595, 0.2912], ["O", "1a", 0.3663, 0.9707, 0.6401], ["O", "1a", 0.4072, 0.6001, 0.1827], ["O", "1a", 0.524, 0.7317, 0.871], ["O", "1a", 0.6435, 0.2468, 0.1074], ["O", "1a", 0.7555, 0.3666, 0.798], ["O", "1a", 0.7861, 0.0041, 0.33], ["O", "1a", 0.8593, 0.9142, 0.6775], ["O", "1a", 0.9074, 0.6347, 0.0761]], "relaxed_in": "r²SCAN", "starting_structure": "a guess, made by putting other elements into another crystal's structure, and relaxing or resizing it with learned potentials"}, "values": {"filled_shells": {"Pb 6s": {"electrons_per_atom": 1.9, "centre_eV": -5.33, "lower_mark_eV": -7.3, "upper_mark_eV": -0.6}, "Pb 6p": {"electrons_per_atom": 0.8, "centre_eV": -2.91, "lower_mark_eV": -6.2, "upper_mark_eV": -0.9}, "Al 3p": {"electrons_per_atom": 0.8, "centre_eV": -5.11, "lower_mark_eV": -9.3, "upper_mark_eV": -2.1}, "Se 4p": {"electrons_per_atom": 2.1, "centre_eV": -4.97, "lower_mark_eV": -6.8, "upper_mark_eV": -1.1}, "O 2p": {"electrons_per_atom": 4.9, "centre_eV": -2.89, "lower_mark_eV": -6.8, "upper_mark_eV": -0.8}}, "shares_within_0.3_eV_of_the_valence_band_top_percent": {"O 2p": 72, "Se 4p": 10, "Pb 6s": 6, "Al 3p": 1, "the rest": 11}, "shares_within_0.3_eV_of_the_conduction_band_bottom_percent": {"Se 4p": 42, "Pb 6p": 21, "O 2p": 21, "Al 3p": 1, "the rest": 16}, "shares_of_the_highest_filled_state_percent": {"O 2p": 73, "Se 4p": 10, "Pb 6s": 4, "Al 3p": 2, "the rest": 11}, "shares_of_the_lowest_empty_state_percent": {"Se 4p": 46, "O 2p": 20, "Pb 6p": 16, "Al 3p": 1, "the rest": 18}}, "ground_state": {"method": "r²SCAN", "program": "our DFT code", "energy_above_hull_meV_per_atom": 0, "magnetic_order": "none"}, "run_times": {"this_property": ["Our DFT code, r²SCAN single point with density of states (19 atoms, 80 k-points, 792-point k-mesh for the density of states): 2.0 min on 16 vCPUs (AMD EPYC)."]}}